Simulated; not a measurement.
{"material": "Pnma BaCu₂S₂(100) on Pnma SrCaGe(001)", "family": "junctions of semiconductors and insulators", "design": {"substrate": "SrCaGe", "film": "BaCu2S2", "fit": 1}, "method": "One abrupt interface between two stoichiometric slabs in vacuum, at 0 K, with the film strained to the substrate. Indices are on the axes of each space group's standard setting. Each crystal was relaxed beforehand in r²SCAN+rVV10 in VASP. The learned potential PET-MAD ranked its faces and endings, and with D3 chose the arrangement, and but for magnetic metals and some other magnets set the film's thinning and inner displacements and each slab's far face, which DFT holds as they are. r²SCAN+rVV10 in our DFT code (PAW, 480 eV, dipole correction) relaxed up to 6 Å on each side of the interface, and the same atoms of each slab alone, for up to three pairs of endings. The values are those of the pair with the highest work of separation less the cost of its two cuts, which is the potential's less what the bare slabs gain in DFT. That pair's bare film is then compared, by its shape, with a table, made once beforehand, of the substrates that this library's calculations relaxed for the same cut of its face. Here the most like of them lies clearly above the lowest in a cell that tiles this one, of those with no more paired anions. So the film is also started from that lowest slab, strained to fit, and relaxed and run in the same way as the search's. It ends 0.08 J/m² lower, so the work of separation, the film's bare levels and the dipole are that film's. The field that carries the film's band edges to the interface in the joined cell is still fitted with the search's own film. Band edges are those of the unstrained bulk crystals in HSE06, plus any spin–orbit shift, lined up by the atoms' potentials in each slab's middle, and followed to the interface along any field there. The spin–orbit shifts of SrCaGe and BaCu₂S₂ are from r²SCAN in VASP.", "check_against_measurements": {"summary": "The valence offsets were compared with published measurements on 103 pairs, whatever face was measured, and the conduction offsets on 40, many of them derived from measured gaps. They were 0.91 and 0.93 eV off (root mean square). Half of the valence offsets were within 0.38 eV, but 19 missed by over 1 eV, and the worst by 3.9 eV. Sorted afterwards, those with a face that is said to be made neutral by a partly filled plane, or with a warning of a field, did no better than predicting no change, and those with a gap of over 6 eV were about 1.2 eV off. The work and the dipole are unchecked. About a fifth of the library was added after this comparison: most of its magnets, ordered alloys and semimetals, every crystal of over 24 atoms, and those with Pr, Nd or a noble gas.", "properties": {"valence offset": {"bar": "missed, with a mean error in a change of 0.92 eV, against a bar of 0.35 and 1.76 for predicting no change", "least_change_taken_as_resolved": "0.95 eV"}, "conduction offset": {"bar": "missed, with a mean error in a change of 0.70 eV, against a bar of 0.35 and 1.42 for predicting no change", "least_change_taken_as_resolved": "0.95 eV"}}}, "warnings": ["Nothing tests how far the two crystals would react in time, or whether this interface could be grown. Other faces, endings or oxygen contents can give very different values."], "caution": "Some of these results are doubtful; see the notes after them.", "substrate": {"formula": "SrCaGe", "space_group": "Pnma", "lattice_lengths_A": [8.089, 4.923, 9.116], "face": "(001)", "cells_in_the_ending": 1, "outer_planes_before_relaxing": "Sr, CaGe at 0.8 Å, CaGe at 2.5 Å", "on_the_relaxed_bare_face": "each element's outermost atom lies at a depth of 0.0 Å for Sr, 0.8 Å for Ca and 0.8 Å for Ge", "hse06_gap_eV": 0.84, "r2scan_rvv10_gap_without_spin_orbit_coupling_eV": 0.73, "spin_orbit_coupling_included": true, "bare_ionisation_energy_eV": 2.67, "bare_electron_affinity_eV": 1.83}, "film": {"formula": "BaCu2S2", "space_group": "Pnma", "lattice_lengths_A": [9.189, 4.003, 10.32], "face": "(100)", "cells_in_the_ending": 1, "outer_planes_before_relaxing": "Cu₂, S at 0.6 Å, S at 0.9 Å, Cu₂ at 1.4 Å", "on_the_relaxed_bare_face": "each element's outermost atom lies at a depth of 0.0 Å for S, 0.7 Å for Cu and 3.2 Å for Ba", "note": "The lattice lengths are the unstrained crystal's, and the bare levels the strained film's.", "hse06_gap_eV": 2.03, "r2scan_rvv10_gap_without_spin_orbit_coupling_eV": 1.29, "spin_orbit_coupling_included": true, "bare_ionisation_energy_eV": 5.61, "bare_electron_affinity_eV": 3.57}, "fit": "2 cells of BaCu₂S₂(100) on 2 of SrCaGe(001), with [010] along [100], in 79.6 Å² and 160 atoms; the film is strained by +1.0% and −4.6% in the plane and +2.3% along its normal", "values": {"valence_offset_eV": -1.54, "conduction_offset_eV": -0.35, "work_of_separation_J_per_m2": 1.44, "shortest_distance_across_A": 2.33, "interface_dipole_eV": 1.4, "alignment": "staggered (type II), with the lower conduction edge in BaCu₂S₂ and the higher valence edge in SrCaGe"}, "standard_errors": {}, "definitions": {"valence_offset_eV": "The film's valence edge less the substrate's.", "conduction_offset_eV": "The film's conduction edge less the substrate's.", "work_of_separation_J_per_m2": "The energy to part the interface into two relaxed slabs, with the film still strained.", "shortest_distance_across_A": "The shortest distance between an atom of the substrate and one of the film.", "interface_dipole_eV": "How far joining raises the film's levels against the substrate's, from where a common vacuum level puts them."}, "search": ["the learned potential PET-MAD, with D3's dispersion, relaxed 48 placings of 3 pairs of endings, and has a work of separation of 1.76 J/m² for this one, against its own bare slabs", "SrCaGe ends, before relaxing and in one cell of its face, in Sr, CaGe at 0.8 Å, CaGe at 2.5 Å", "BaCu₂S₂ ends, before relaxing and in one cell of its face, in Cu₂, S at 0.6 Å, S at 0.9 Å, Cu₂ at 1.4 Å"], "other_endings": ["with BaCu₂S₂ ending in Ba, S at 0.8 Å, Cu₂ at 1.6 Å, S at 2.0 Å (the cut goes through a plane of Ba₂, and leaves it partly filled, with Ba), the search's own cells rank 0.66 J/m² behind in the same DFT, and that pair was taken no further", "with BaCu₂S₂ ending in S, Ba₂ at 0.9 Å, S at 1.7 Å, Cu₂ at 2.5 Å, the search's own cells rank 0.80 J/m² behind in the same DFT, and that pair was taken no further"], "bonding": "shortest distance across 2.33 Å (Cu–Ge, the film's atom first); contacts within 1.17 times their covalent radii and 0.7 Å of both atoms' shortest: Cu–Ge 3.8 per nm² at 2.33–2.37 Å, S–Ca 5.0 per nm² at 2.83–3.15 Å, S–Sr 3.8 per nm² at 2.90–2.93 Å, Cu–Ca 6.3 per nm² at 2.93–3.28 Å, Cu–Sr 5.0 per nm² at 3.20–3.47 Å", "structure": {"cell_A": [[0.0, 8.089, 0.0], [-9.845, 0.0, 0.0], [0.0, 0.0, 60.48]], "symbols": "Sr Ge Ca Ca Ge Sr Sr Ge Ca Ca Ge Sr Sr Ge Ca Ca Ge Sr Sr Ge Ca Ca Ge Sr Sr Ge Ca Ca Ge Sr Sr Ge Ca Ca Ge Sr Sr Ge Ca Ca Ge Sr Sr Ge Ca Ca Ge Sr Sr Ge Ca Ca Ge Sr Sr Ge Ca Ca Ge Sr S Ba Ba S Cu Cu S S Cu Cu S Ba Ba S Cu Cu S S Cu Cu S Ba Ba S Cu Cu S S Cu Cu S Ba Ba S Cu Cu S S Cu Cu S Ba Ba S Cu Cu S S Cu Cu S Ba Ba S Cu Cu S S Cu Cu S Ba Ba S Cu Cu S S Cu Cu S Ba Ba S Cu Cu S S Cu Cu S Ba Ba S Cu Cu S S Cu Cu S Ba Ba S Cu Cu S S Cu Cu", "substrate_atoms": 60, "positions_from_the_learned_potential_A": [[-1.23, 3.72, 7.5], [-3.69, 1.97, 8.34], [-3.7, 7.1, 8.32], [-1.23, 1.13, 9.81], [-1.24, 6.14, 9.94], [-3.69, 3.94, 10.74], [-3.69, 7.97, 12.01], [-1.23, 2.16, 12.7], [-1.23, 5.24, 12.99], [-3.69, 2.85, 14.34], [-3.69, 5.93, 14.63], [-1.23, 0.17, 15.29], [-1.23, 4.22, 16.59], [-3.69, 1.89, 17.25], [-3.69, 6.89, 17.54], [-1.23, 1.19, 18.9], [-1.23, 6.2, 19.19], [-3.69, 3.87, 19.85], [-3.69, 7.91, 21.15], [-1.23, 2.16, 21.81], [-1.23, 5.24, 22.1], [-3.69, 2.85, 23.45], [-3.69, 5.93, 23.74], [-0.88, 0.07, 24.76], [-1.27, 4.23, 25.57], [-3.71, 2.06, 26.37], [-3.7, 7.16, 26.46], [-1.61, 1.26, 28.34], [-1.08, 6.51, 27.61], [-3.19, 4.94, 29.16], [-6.15, 3.72, 7.5], [-8.62, 1.97, 8.34], [-8.62, 7.1, 8.32], [-6.15, 1.13, 9.81], [-6.16, 6.14, 9.94], [-8.62, 3.94, 10.74], [-8.61, 7.97, 12.01], [-6.15, 2.16, 12.7], [-6.15, 5.24, 12.99], [-8.61, 2.85, 14.34], [-8.61, 5.93, 14.63], [-6.15, 0.17, 15.29], [-6.15, 4.22, 16.59], [-8.61, 1.89, 17.25], [-8.61, 6.89, 17.54], [-6.15, 1.19, 18.9], [-6.15, 6.2, 19.19], [-8.61, 3.87, 19.85], [-8.61, 7.91, 21.15], [-6.15, 2.16, 21.81], [-6.15, 5.24, 22.1], [-8.61, 2.85, 23.45], [-8.61, 5.93, 23.74], [-6.45, 0.16, 24.71], [-6.1, 4.19, 25.79], [-8.64, 2.04, 26.36], [-8.43, 7.9, 28.29], [-5.27, 1.65, 28.89], [-5.99, 6.18, 28.21], [-8.79, 4.3, 28.44], [-1.73, 1.0, 52.98], [-9.62, 7.06, 52.16], [-4.49, 0.99, 51.97], [-6.67, 7.06, 51.3], [-1.77, 1.01, 50.63], [-7.4, 1.0, 50.3], [-3.01, 7.06, 49.96], [-9.56, 0.99, 49.52], [-5.24, 7.05, 49.29], [-0.88, 7.05, 48.96], [-5.9, 0.99, 48.32], [-7.99, 7.06, 47.46], [-3.07, 0.99, 47.42], [-0.98, 7.06, 46.56], [-5.82, 0.97, 45.9], [-0.27, 0.97, 45.59], [-4.67, 7.05, 45.34], [-7.93, 1.01, 44.86], [-2.49, 7.09, 44.61], [-6.77, 7.09, 44.3], [-1.78, 1.01, 43.64], [-9.53, 7.07, 42.78], [-4.61, 1.0, 42.72], [-6.7, 7.07, 41.85], [-1.84, 1.03, 41.2], [-7.41, 1.02, 40.88], [-3.01, 7.08, 40.64], [-9.59, 0.99, 40.15], [-5.19, 7.04, 39.91], [-0.9, 7.05, 39.6], [-5.9, 0.99, 38.94], [-7.99, 7.06, 38.07], [-3.07, 0.99, 38.02], [-0.98, 7.06, 37.15], [-5.82, 0.97, 36.49], [-0.27, 0.97, 36.18], [-4.67, 7.05, 35.94], [-7.93, 1.01, 35.45], [-2.54, 7.1, 35.16], [-6.73, 7.1, 34.91], [-1.83, 1.01, 34.16], [-9.57, 7.1, 33.53], [-4.69, 1.08, 33.21], [-6.79, 7.12, 32.48], [-1.91, 0.69, 31.71], [-7.41, 0.88, 31.23], [-3.33, 6.96, 31.33], [-9.64, 0.95, 30.72], [-5.79, 7.0, 30.4], [-0.9, 6.95, 29.98], [-1.73, 5.04, 52.98], [-9.62, 3.02, 52.16], [-4.49, 5.04, 51.97], [-6.67, 3.02, 51.3], [-1.77, 5.05, 50.63], [-7.4, 5.04, 50.3], [-3.01, 3.02, 49.96], [-9.56, 5.03, 49.52], [-5.24, 3.01, 49.29], [-0.88, 3.0, 48.96], [-5.9, 5.03, 48.32], [-7.99, 3.01, 47.46], [-3.07, 5.04, 47.42], [-0.98, 3.02, 46.56], [-5.82, 5.02, 45.9], [-0.27, 5.02, 45.59], [-4.67, 3.01, 45.34], [-7.93, 5.06, 44.86], [-2.49, 3.05, 44.61], [-6.77, 3.05, 44.3], [-1.78, 5.05, 43.64], [-9.53, 3.03, 42.78], [-4.61, 5.05, 42.72], [-6.7, 3.03, 41.85], [-1.84, 5.07, 41.2], [-7.41, 5.06, 40.88], [-3.01, 3.03, 40.64], [-9.59, 5.03, 40.15], [-5.19, 3.0, 39.91], [-0.9, 3.0, 39.6], [-5.9, 5.04, 38.94], [-7.99, 3.01, 38.07], [-3.07, 5.04, 38.02], [-0.98, 3.02, 37.15], [-5.82, 5.02, 36.49], [-0.27, 5.02, 36.18], [-4.67, 3.01, 35.94], [-7.93, 5.06, 35.45], [-2.51, 2.96, 35.15], [-6.82, 3.02, 35.26], [-1.85, 5.0, 34.31], [-9.41, 3.0, 33.47], [-4.75, 4.96, 33.31], [-6.61, 3.04, 31.48], [-1.87, 5.44, 32.08], [-7.61, 5.23, 31.55], [-3.14, 2.44, 30.68], [-9.78, 5.0, 31.06], [-6.12, 4.48, 29.8], [-1.01, 3.06, 30.73]], "relaxed_positions_A": [[-1.23, 3.72, 7.5], [-3.69, 1.97, 8.34], [-3.7, 7.1, 8.32], [-1.23, 1.13, 9.81], [-1.24, 6.14, 9.94], [-3.69, 3.94, 10.74], [-3.69, 7.97, 12.01], [-1.23, 2.16, 12.7], [-1.23, 5.24, 12.99], [-3.69, 2.85, 14.34], [-3.69, 5.93, 14.63], [-1.23, 0.17, 15.29], [-1.23, 4.22, 16.59], [-3.69, 1.89, 17.25], [-3.69, 6.89, 17.54], [-1.23, 1.19, 18.9], [-1.23, 6.2, 19.19], [-3.69, 3.87, 19.85], [-3.69, 7.91, 21.15], [-1.23, 2.16, 21.81], [-1.23, 5.24, 22.1], [-3.69, 2.85, 23.45], [-3.69, 5.93, 23.74], [-0.93, 0.08, 24.68], [-1.25, 4.26, 25.57], [-3.73, 1.98, 26.34], [-3.71, 7.1, 26.5], [-1.49, 1.36, 28.19], [-1.01, 6.53, 27.64], [-3.14, 5.05, 29.32], [-6.15, 3.72, 7.5], [-8.62, 1.97, 8.34], [-8.62, 7.1, 8.32], [-6.15, 1.13, 9.81], [-6.16, 6.14, 9.94], [-8.62, 3.94, 10.74], [-8.61, 7.97, 12.01], [-6.15, 2.16, 12.7], [-6.15, 5.24, 12.99], [-8.61, 2.85, 14.34], [-8.61, 5.93, 14.63], [-6.15, 0.17, 15.29], [-6.15, 4.22, 16.59], [-8.61, 1.89, 17.25], [-8.61, 6.89, 17.54], [-6.15, 1.19, 18.9], [-6.15, 6.2, 19.19], [-8.61, 3.87, 19.85], [-8.61, 7.91, 21.15], [-6.15, 2.16, 21.81], [-6.15, 5.24, 22.1], [-8.61, 2.85, 23.45], [-8.61, 5.93, 23.74], [-6.39, 0.18, 24.57], [-6.13, 4.15, 25.76], [-8.67, 2.07, 26.37], [-8.26, 7.94, 28.23], [-5.21, 1.68, 28.89], [-5.97, 6.01, 28.32], [-8.73, 4.27, 28.56], [-1.78, 1.03, 53.18], [-9.67, 7.09, 52.36], [-4.54, 1.02, 52.17], [-6.72, 7.09, 51.5], [-1.83, 1.04, 50.83], [-7.45, 1.03, 50.5], [-3.07, 7.1, 50.16], [-9.62, 1.02, 49.72], [-5.3, 7.09, 49.5], [-0.94, 7.08, 49.17], [-5.96, 1.02, 48.53], [-8.04, 7.09, 47.67], [-3.12, 1.02, 47.63], [-1.03, 7.09, 46.76], [-5.88, 1.0, 46.1], [-0.32, 1.01, 45.79], [-4.72, 7.08, 45.55], [-7.98, 1.05, 45.06], [-2.54, 7.12, 44.81], [-6.82, 7.13, 44.5], [-1.83, 1.04, 43.85], [-9.58, 7.11, 42.98], [-4.66, 1.04, 42.92], [-6.75, 7.1, 42.06], [-1.9, 1.06, 41.4], [-7.47, 1.05, 41.09], [-3.06, 7.11, 40.84], [-9.64, 1.02, 40.36], [-5.24, 7.07, 40.12], [-0.95, 7.08, 39.81], [-5.95, 1.02, 39.14], [-8.04, 7.09, 38.28], [-3.12, 1.02, 38.23], [-1.03, 7.09, 37.36], [-5.88, 1.0, 36.7], [-0.32, 1.01, 36.39], [-4.72, 7.08, 36.14], [-7.98, 1.05, 35.66], [-2.56, 7.12, 35.41], [-6.81, 7.14, 35.09], [-1.85, 1.07, 34.52], [-9.68, 7.21, 33.52], [-4.62, 1.07, 33.26], [-6.84, 7.18, 32.65], [-2.05, 0.47, 31.13], [-7.35, 0.97, 31.18], [-3.34, 6.84, 31.61], [-9.65, 1.02, 30.76], [-6.13, 7.03, 30.42], [-0.6, 6.97, 29.93], [-1.78, 5.07, 53.18], [-9.67, 3.05, 52.36], [-4.54, 5.07, 52.17], [-6.72, 3.05, 51.5], [-1.83, 5.09, 50.83], [-7.45, 5.07, 50.5], [-3.07, 3.05, 50.16], [-9.62, 5.06, 49.72], [-5.3, 3.04, 49.5], [-0.94, 3.04, 49.17], [-5.96, 5.06, 48.53], [-8.04, 3.04, 47.67], [-3.12, 5.07, 47.63], [-1.03, 3.05, 46.76], [-5.88, 5.05, 46.1], [-0.32, 5.05, 45.79], [-4.72, 3.04, 45.55], [-7.98, 5.09, 45.06], [-2.54, 3.08, 44.81], [-6.82, 3.08, 44.5], [-1.83, 5.08, 43.85], [-9.58, 3.06, 42.98], [-4.66, 5.08, 42.92], [-6.75, 3.06, 42.06], [-1.9, 5.1, 41.4], [-7.47, 5.09, 41.09], [-3.06, 3.06, 40.84], [-9.64, 5.06, 40.36], [-5.24, 3.03, 40.12], [-0.95, 3.03, 39.81], [-5.95, 5.07, 39.14], [-8.04, 3.04, 38.28], [-3.12, 5.07, 38.23], [-1.03, 3.05, 37.36], [-5.88, 5.05, 36.7], [-0.32, 5.05, 36.39], [-4.72, 3.04, 36.14], [-7.98, 5.09, 35.66], [-2.54, 3.04, 35.4], [-6.88, 3.05, 35.47], [-1.87, 5.05, 34.52], [-9.44, 3.02, 33.58], [-4.82, 5.01, 33.52], [-6.64, 3.09, 31.79], [-1.86, 5.28, 32.25], [-7.61, 5.28, 31.68], [-3.14, 2.44, 30.66], [-9.78, 5.04, 31.15], [-6.08, 4.43, 30.04], [-1.02, 3.08, 30.83]], "largest_force_eV_per_A": 0.02}, "notes_on_the_results": {"warnings": ["The joined cell has next to no gap in r²SCAN, so the offsets depend on how the states there are filled.", "The joined cell has rearranged, moving an atom of Ca in SrCaGe by 1.9 Å and an atom of Cu in BaCu₂S₂ by 1.8 Å, and another search could end elsewhere.", "The crystals have begun to react or mix, and the values include that. These atoms have lost at least half of their shortest bonds to their own crystal, and are bonded to the other: 1 S of BaCu₂S₂ (from Cu to Sr), 2 Cu of BaCu₂S₂ (from S to Ge) and 1 S of BaCu₂S₂ (from Cu to Ca).", "Alone, the slab of BaCu₂S₂ has rearranged, moving an atom of Cu by 3.3 Å. Its bare levels are that slab's, and the work is measured against it.", "The joined cell is the search's own, and wasn't started again from the lower bare film, so it may not be the lowest. A lower one would have a higher work, and could have another line-up and dipole.", "The comparison with measurements had each search's own bare slabs and joined cell, so it doesn't test a work that is found this way."]}, "run_times": ["structure search with the learned potential PET-MAD and D3 (160 atoms): 244 s on 16 vCPUs (AMD EPYC).", "r²SCAN+rVV10 potentials and edges of a bulk crystal in our DFT code, 2 runs (12 to 20 atoms): 8 to 16 s each on 16 vCPUs (AMD EPYC).", "HSE06 band edges of a bulk crystal in our DFT code (12 atoms): 9 s on 16 vCPUs (AMD EPYC).", "HSE06 band edges of a bulk crystal in our DFT code (20 atoms): 9 s on 60 vCPUs (AMD EPYC).", "r²SCAN+rVV10 relaxation of a slab in our DFT code, 7 runs (60 to 160 atoms): 59 to 2,537 s each on 16 vCPUs (Intel Xeon).", "r²SCAN+rVV10 single point of a slab in our DFT code, 7 runs (60 to 160 atoms): 76 to 661 s each on 16 vCPUs (AMD EPYC, Intel Xeon).", "r²SCAN+rVV10 relaxation of the film that starts from the table's slab in our DFT code (100 atoms): 188 s on 16 vCPUs (Intel Xeon).", "r²SCAN+rVV10 single point of the film that starts from the table's slab in our DFT code (100 atoms): 206 s on 16 vCPUs (Intel Xeon).", "HSE06 band edges of SrCaGe, at listed points and over the zone, in our DFT code (12 atoms): 17 s on 16 vCPUs (AMD EPYC).", "HSE06 band edges of BaCu₂S₂, at listed points and over the zone, in our DFT code (20 atoms): 32 s on 16 vCPUs (AMD EPYC)."]}